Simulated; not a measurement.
{"formula": "CsZnCmS3", "space_group": "Cmcm", "property": "effective masses", "method": {"name": "r²SCAN+rVV10 without spin–orbit coupling or phonons, as the bare bands' conductivity masses, averaged over each edge's carriers at 300 K", "program": "The DFT code and BoltzTraP2 26.3.1", "known_error": "We have no test on magnets or on f bands, whose masses depend strongly on the functional."}, "notes": ["A carrier's mass is the harmonic mean over directions.", "The distance to the next band is the least at one k-point, among the states within 0.1 eV of the edge.", "The masses are averaged over magnetic domains.", "The moments are held in their order, which a real crystal may have lost at 300 K. Another order, even of nearly the same energy, can halve or double a heavy mass.", "In reality an actinide's 5f bands are much changed by spin–orbit coupling and by correlation, which are left out, so the figures for any edge that is made of them are only a rough guide.", "The remaining notes are on the crystal's structure and ground state.", "Nearly all the compounds of Cm from which the hull is built are copies of like elements' compounds, so a missing competing phase is likelier than usual.", "The gap in r²SCAN+rVV10 is typically 20 to 30% too narrow, by our tests.", "With spin–orbit coupling a gap in r²SCAN+rVV10 is usually too narrow, so it needn't be nearer the real one than the gap without.", "r²SCAN+rVV10 can choose the wrong magnetic order, or give one to a crystal that really has none."], "structure": {"cell": {"a": 4.051, "b": 15.24, "c": 10.72}, "sites": [["Cs", "4c", 0, 0.2615, 0.25], ["Zn", "4c", 0, 0.5415, 0.25], ["Cm", "4a", 0, 0, 0], ["S", "4c", 0, 0.95, 0.25], ["S", "8f", 0, 0.3822, 0.5647]], "relaxed_in": "r²SCAN+rVV10", "starting_structure": "a guess, made by putting other elements into another crystal's structure, with its cell estimated from like compounds, by learned potentials and a fit to DFT's volumes"}, "values": {"electron_mass_mₑ": 1.2, "electron_masses_by_direction_mₑ": {"along a": 0.61, "along b": 2.4, "along c": 2.5}, "electron_density_of_states_mass_mₑ": 1.8, "effective_density_of_conduction_states_at_300_K_per_cm3": 6.2e+19, "distance_to_the_next_conduction_band_of_its_spin_eV": 0.0, "hole_mass_mₑ": 1.9, "hole_masses_by_direction_mₑ": {"along a": 0.77, "along b": 6.3, "along c": 9.0}, "hole_density_of_states_mass_mₑ": 4.6, "effective_density_of_valence_states_at_300_K_per_cm3": 2.4e+20, "distance_to_the_next_valence_band_of_its_spin_eV": 0.0}, "ground_state": {"method": "r²SCAN+rVV10", "program": "dft", "energy_above_hull_meV_per_atom": 0, "magnetic_order": "antiferromagnetic"}, "notes_on_the_results": {"notes": ["The magnetic cell is twice as large as the crystal's primitive cell. That folds the bands, so the next band can be the same one, brought from another wavevector."]}, "run_times": {"this_property": ["r²SCAN+rVV10 single point with band energies, 6 runs (24 atoms, 72 k-points, spin-polarised): from 76 s (bands at 32 k-points) to 9.5 min (bands at 320 k-points) on 16 vCPUs (Intel Xeon), summing to 29 min.", "BoltzTraP2, band interpolation and Boltzmann transport (24 atoms, 30 bands, 511 irreducible k-points): 20 s on 4 vCPUs (AMD EPYC).", "Together these used 7.7 vCPU-hours."]}}